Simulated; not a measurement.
{"film": "amorphous In–Ga–Zn oxide (In:Ga:Zn = 4:1:1)", "defect": "one Cl in place of an O", "series": "Cl atoms in place of O in amorphous In–Ga–Zn oxide (In:Ga:Zn = 4:1:1), from site to site", "method": "Plane-wave PAW DFT in our DFT code, at the one k-point (¼, ¼, ¼) and at the film's own fixed lattice. r²SCAN found the structures, with the middle of a smooth cutoff at 330 eV in the searches and then at 540 eV. HSE06, DD-PBE0 and HISS are single points at those structures, at 510 eV. DD-PBE0 has 1/ε∞ = 0.257 of exact exchange, by the film's calculated ε∞, and HISS is a double range-separated hybrid. An even number of electrons was relaxed without spin, and then tested for a lower magnetic state in r²SCAN, but not in the hybrids. \"HSE06, relaxed\" is no single point, but has each structure converged again in HSE06. At each charge DFT relaxed starting structures about the site. Where a first round of those gave a form of the wanted sort, with an even number of electrons, a learned potential proposed more. The lowest form of that sort was taken, which needn't be the lowest in the cell. Where hops were searched, it then settled, step by step, into any lower minimum that it reaches with its charge kept, either over less than 0.2 eV or, if that minimum is no hop away, by a way no higher than its lowest hop. The film wasn't annealed about it. At +1 it's the ion Cl⁻ at the chosen O's site, or within 2.5 Å of it. At −1, r²SCAN searched for a form that traps two further electrons on metals, of which one lies within 4.2 Å of that site or of the ion. Where there is none, or the level (+1/−1) lies over the conduction edge, it's a shallow donor as far as this search shows, and any such trap is at most metastable. Its starts had the ion at or beside its site, so that form and level are for an ion that has had no time to diffuse away. Parting into a neutral vacancy and a distant ion is often lower, and is estimated apart, where both were calculated. That adds the vacancy's formation energy to that of the added ion that is its cell's lowest in r²SCAN, with no interaction or barrier. Charge 0 wasn't searched, since all three traps of one electron that we tested gave it to the band in a larger cell. A hop moves the defect by over 1.5 Å, or changes which anions are bonded to each other. It keeps its charge all the way, and in r²SCAN has a barrier back of at least 0.15 eV. Ways on which the charge leaves for a band weren't aimed at, and don't count. A move of under 2.5 Å counts only if the ion both loses a metal and gains one. Changing places with an O was hardly searched. A hop may only cross the void that it's in, and leaving that can take several times as much, so the lowest doesn't show how mobile it is. Its hops were aimed at places between the film's atoms. Most leave its own site vacant, though an O may move in. Those by way of a second vacancy, which may be far lower, weren't searched. A hop's barrier is r²SCAN's highest saddle over the start, with no zero-point energy or correction for images. Where it has several, those within 0.1 eV of that one were tested too, and some lower ones, as where its prefactor is large. Its rate adds the waiting time over any of them that lengthens the wait by a quarter or more in some method. An untested one may still be the slowest. A rate is along that one way, and counts no time in any minimum but the start. A hop's end may fall further. A single hop may be undone, so these aren't the activation energies of diffusion. Climbing-image nudged elastic bands (NEBs) ran towards the likeliest neighbouring minima. A saddle was sought at each hump, and any that converged was relaxed down both sides, until saddles, or NEBs with no hump, joined the two ends, or a few rounds had run. The lowest hops found are given, with each sort of end in turn. Rates are from harmonic transition-state theory with quantum modes and no thermal expansion, times Skodje and Truhlar's tunnelling factor for a parabolic barrier. A prefactor is one saddle's rate divided by exp(−barrier/kT), so it includes the zero-point energy, which the barrier leaves out. Every method's rate has r²SCAN's prefactor, in which any other mode within 15 cm⁻¹ of zero counts as 15. The modes are the whole cell's, at the lower cutoff. Structures and charges are r²SCAN's. A way that was still unjoined after a few rounds of NEBs was dropped, unless those put it under every joined hop, in which case more were run. In, Ga and Zn count as bonded to O, F or N within 2.65, 2.35 and 2.5 Å, and to Cl within 0.35 more. Two anions are bonded within 2.1 Å, or 2.3 with Cl. A metal's count of O leaves out an added O₂. Its bond to O is broken or made if it passes that length by 0.15 Å on both sides.", "film's_making": "The film is modelled by 7 cubic, periodic and stoichiometric cells of 174 atoms, with no surface and no hydrogen of their own. A learned potential cooled each from a melt, at 10 K/ps from 1,900 to 700 K, at no pressure. 1 more of this film's cells was dropped for beginning to crystallise. r²SCAN relaxed the cells to zero pressure, though a cube keeps a shear stress of about 1 GPa, and aged them: it put a vacancy (neutral, and +2) or a proton at each O, or a hydride beside each metal atom, relaxed, undid that and relaxed again, and kept any form that was over 0.04 eV lower with no O–O or metal–metal bond. A wider search can still find lower ones. A sputtered or ALD film isn't made so, and its structure may differ.", "known_errors": "At 14 sites of seven such defects in two compositions, r²SCAN's search was repeated with about twice the starts and paths. Two, of F and Cl in an O's place, found lower starts and hadn't ended. Of the others' 14 lowest barriers, eight stayed within 0.05 eV, and six fell, by 3 to 23%, so a lower hop is often missed. Converged again in cells four times as large, in r²SCAN at the lower cutoff, 13 barriers moved by 0.06 eV (root mean square; 4% of their mean), and one of them by about 20%. Another, which moves 26 atoms, didn't converge there. At the same structures, 94 r²SCAN barriers, none of them O₂'s, differed in VASP by 0.05 eV (root mean square; 4% of their mean), and the oxide ion's by 9%. Against the RPA at the same structures, 131 barriers of F, Cl, N₂ and the oxide ion differed by 8% in r²SCAN, 4% in HSE06, 5% in DD-PBE0 and 14% in HISS (root mean squares, over their mean of 1.3 eV). These defects' prefactors weren't tested, and nor was the harmonic approximation.", "lab_check": "We know of no measured barrier or rate that is surely this defect's, so these values are unchecked.", "cell": {"atoms": "In48 Ga12 Zn12 O102", "side_Å": 13.17, "film's_density_g/cm³": 6.37}, "site": "cell 5, site 103 (In3), an O that was chosen at random, apart from its cell's others", "charges": [{"charge": "+1", "start": {"it_is": "a chloride ion", "its_anions": [{"atom": "Cl", "its_metals_(and_how_many_O_each_has)": "In at 2.46 Å (5 O), In at 2.62 Å (4 O), In at 2.64 Å (5 O), In at 2.83 Å (5 O)", "Bader_charge_e": -0.66}]}, "search": "39 relaxations at neighbouring places, 28 NEBs and 18 saddles, some of which may be the same", "hops": [{"hop": "Cl moves to another place", "its_move_Å": 2.91, "its_metals": {"kept": "In2", "lost": "In2", "gained": "In"}, "from_its_site_at_the_start_and_the_end_Å": [0.4, 2.6], "an_O_ends_within_1_Å_of_where_it_was": false, "saddles_on_the_way": 2, "film's_change": {"furthest_move": "Cl by 2.91 Å", "move_over_0.5_Å": "1 Cl, 2 O, 1 In and 1 Zn", "bonds_broken": "3 In–O and 1 Zn–O", "bonds_made": "3 In–O"}, "saddle": {"its_unstable_mode_moves_most": "Cl", "its_anions": [{"atom": "Cl", "its_metals_(and_how_many_O_each_has)": "In at 2.34 Å (4 O), In at 2.59 Å (4 O), In at 2.82 Å (5 O)", "Bader_charge_e": -0.64}], "atoms_within_3.5_Å_of_the_moving_Cl_xyz": "Cl 0.00 0.00 0.00; In -1.42 0.59 1.76; In 0.60 -0.09 -2.51; O 2.48 0.27 -1.31; In 1.08 -2.01 1.66; O -1.22 0.72 -2.60; O 1.56 -2.58 -0.23; O -0.11 -0.47 3.02; O 2.58 -0.49 1.82; In 3.05 1.11 0.60; O -2.76 1.75 0.46", "imaginary_wavenumber_cm⁻¹": 87}, "end": {"it_is": "a chloride ion", "its_anions": [{"atom": "Cl", "its_metals_(and_how_many_O_each_has)": "In at 2.45 Å (4 O), In at 2.68 Å (4 O), In at 2.83 Å (5 O)", "Bader_charge_e": -0.64}]}, "end_over_the_start_eV": {"r²SCAN": 1.43, "HSE06": 1.52, "DD-PBE0": 1.53, "HISS": 1.63}, "barrier_eV": {"r²SCAN": 1.86, "HSE06": 1.87, "DD-PBE0": 1.88, "HISS": 1.9, "HSE06, relaxed": 1.86}, "barrier's_range_across_methods": {"eV": 0.04, "percent_of_their_mean": 2}, "zero-point_change_eV": -0.01, "rates": {"100 °C": {"prefactor_THz": 130.0, "log10_of_the_rate_per_second": {"r²SCAN": -11.1, "HSE06": -11.2, "DD-PBE0": -11.2, "HISS": -11.6, "HSE06, relaxed": -11.1}, "range_in_decades": 0.5}, "250 °C": {"prefactor_THz": 140.0, "log10_of_the_rate_per_second": {"r²SCAN": -3.8, "HSE06": -3.9, "DD-PBE0": -3.9, "HISS": -4.2, "HSE06, relaxed": -3.8}, "range_in_decades": 0.4}, "400 °C": {"prefactor_THz": 150.0, "log10_of_the_rate_per_second": {"r²SCAN": 0.2, "HSE06": 0.1, "DD-PBE0": 0.1, "HISS": -0.1, "HSE06, relaxed": 0.2}, "range_in_decades": 0.3}}, "notes": ["At the end, relaxing in HSE06 led to another structure, with a move of 0.6 Å, so that has no value."]}], "barriers_of_the_other_hops_that_were_found,_in_r²SCAN_at_the_lower_cutoff_eV": [2.17, 2.46, 2.81, 3.1], "notes": ["While its hops were searched, it settled 0.10 eV under the first search's lowest form, in r²SCAN, and they start from there.", "r²SCAN's search also met a minimum 0.68 eV under the start, with the defect 3.4 Å away and 5 of the atoms moved by over 0.5 Å."]}], "note_on_the_runs": "A run of rough relaxations has up to four, with the time of all and the steps of the longest.", "run_times": ["rough r²SCAN relaxations of a search, in our DFT code, 11 runs (174 atoms): 441 to 1,887 s each on 4 vCPUs (AMD EPYC, AMD EPYC 9755, Intel Xeon).", "rough r²SCAN bands, with their saddles and descents, in our DFT code, 28 runs (174 atoms): 169 to 12,529 s each on 4 vCPUs (AMD EPYC, AMD EPYC 9755, Intel Xeon).", "r²SCAN saddle search and single point, in our DFT code (174 atoms): 337 s on 8 vCPUs (Intel Xeon).", "single points in HSE06, DD-PBE0, HISS, with the search for lower states, in our DFT code, 2 runs (174 atoms): 41 to 42 s each on one H100.", "HSE06 saddle search and single point, in our DFT code (174 atoms): 33 s on one H100.", "r²SCAN relaxation and single point, in our DFT code (174 atoms): 294 s on 8 vCPUs (AMD EPYC 9755).", "HSE06 relaxation and single point, in our DFT code (174 atoms): 25 s on one H100.", "the whole cell's rough r²SCAN force constants, by finite differences, in our DFT code, 2 runs (174 atoms): 183 to 190 s each on one H100."]}